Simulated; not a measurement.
{"series": "The ideal strength of D0₂₂ crystals in uniaxial strain normal to (1 0 0)", "what_changes": "the crystal", "about": "These values are gathered from the members' own records, and the series may have further members that aren't given here. A pair of members is compared in the methods that have both. The methods disagree on it if two put it in opposite orders, each by more than any stated margin, and it's otherwise too close to tell if one is within that margin. Signs are counted likewise. A percentage is null where the mean size is within the margin. Agreement between methods doesn't show that they're right.", "quantities": [{"quantity": "the peak stress, in GPa", "methods_and_checks": ["The ideal strength is the first peak of the true stress against the engineering strain, along a path that keeps the cell's periodicity and the symmetry that the load leaves. It is an upper bound for a crystal with no defects, and real ones usually fail far below it. Each functional followed its own path in VASP 6.6.1 (a patched build). Values of this sort haven't been checked against measurements."], "members": [{"member": "D0₂₂ NbAl3", "note": "In r²SCAN the path becomes unstable at about 17.9% strain and 29.9 GPa, which is 93% of its highest stress, by a soft phonon at q = (0, 0, 1). Beyond that the crystal would leave this path. It may fail there, or turn into a less symmetric form that carries more, which wasn't followed.", "r2SCAN": 32.1, "PBEsol": 29.5, "RPBE": 27.0}, {"member": "D0₂₂ TaAl3", "note": "In r²SCAN the path becomes unstable at about 15.5% strain and 28.0 GPa, which is 87% of its highest stress, by a soft phonon at q = (0, 0, 1). Beyond that the crystal would leave this path. It may fail there, or turn into a less symmetric form that carries more, which wasn't followed.", "r2SCAN": 32.2, "PBEsol": 29.3, "RPBE": 26.8}], "agreement": {"margin": 0.2, "all methods": {"on_each_member's_sign": {"agree": 2, "disagree": 0}, "on_each_pair's_order": {"agree": 0, "disagree": 0, "too_close_to_tell": 1}}, "PBEsol against r2SCAN": {"on_each_member's_sign": {"agree": 2, "disagree": 0}, "on_each_pair's_order": {"agree": 0, "disagree": 0, "too_close_to_tell": 1}, "mean_difference": -2.75, "mean_absolute_difference_as_percent_of_the_mean_size": 8.6, "mean_absolute_difference_in_changes_between_members_as_percent_of_their_mean_size": null}, "RPBE against r2SCAN": {"on_each_member's_sign": {"agree": 2, "disagree": 0}, "on_each_pair's_order": {"agree": 0, "disagree": 0, "too_close_to_tell": 1}, "mean_difference": -5.25, "mean_absolute_difference_as_percent_of_the_mean_size": 16.3, "mean_absolute_difference_in_changes_between_members_as_percent_of_their_mean_size": null}}}, {"quantity": "the strain at the peak, in per cent", "methods_and_checks": ["The ideal strength is the first peak of the true stress against the engineering strain, along a path that keeps the cell's periodicity and the symmetry that the load leaves. It is an upper bound for a crystal with no defects, and real ones usually fail far below it. Each functional followed its own path in VASP 6.6.1 (a patched build). Values of this sort haven't been checked against measurements."], "members": [{"member": "D0₂₂ NbAl3", "note": "In r²SCAN the path becomes unstable at about 17.9% strain and 29.9 GPa, which is 93% of its highest stress, by a soft phonon at q = (0, 0, 1). Beyond that the crystal would leave this path. It may fail there, or turn into a less symmetric form that carries more, which wasn't followed.", "r2SCAN": 24.0, "PBEsol": 24.0, "RPBE": 24.0}, {"member": "D0₂₂ TaAl3", "note": "In r²SCAN the path becomes unstable at about 15.5% strain and 28.0 GPa, which is 87% of its highest stress, by a soft phonon at q = (0, 0, 1). Beyond that the crystal would leave this path. It may fail there, or turn into a less symmetric form that carries more, which wasn't followed.", "r2SCAN": 24.0, "PBEsol": 27.0, "RPBE": 24.0}], "agreement": {"margin": 2.0, "all methods": {"on_each_member's_sign": {"agree": 2, "disagree": 0}, "on_each_pair's_order": {"agree": 0, "disagree": 0, "too_close_to_tell": 1}}, "PBEsol against r2SCAN": {"on_each_member's_sign": {"agree": 2, "disagree": 0}, "on_each_pair's_order": {"agree": 0, "disagree": 0, "too_close_to_tell": 1}, "mean_difference": 1.5, "mean_absolute_difference_as_percent_of_the_mean_size": 6.2, "mean_absolute_difference_in_changes_between_members_as_percent_of_their_mean_size": null}, "RPBE against r2SCAN": {"on_each_member's_sign": {"agree": 2, "disagree": 0}, "on_each_pair's_order": {"agree": 0, "disagree": 0, "too_close_to_tell": 1}, "mean_difference": 0.0, "mean_absolute_difference_as_percent_of_the_mean_size": 0.0, "mean_absolute_difference_in_changes_between_members_as_percent_of_their_mean_size": null}}}]}